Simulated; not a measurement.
{"property": "nucleation of a metal on a surface: a small cluster, flat against heaped", "metal": "Sn", "atoms": 4, "substrate": "bare wurtzite ZnO(10-10)", "series": ["Sn clusters on bare wurtzite ZnO(10-10), by the number of atoms", "Clusters of 4 atoms on bare wurtzite ZnO(10-10), by the metal", "Clusters of 4 Sn atoms, by the substrate"], "slab": "The slab was cut from the bulk crystal, with 4 bilayers, of which the lowest 2 are held. Its back is bare and relaxed. Its cell has 128 atoms.", "method": "Plane-wave PAW DFT, with a dipole correction, a 2×2 k-mesh shifted off Γ and 0.03 eV of Gaussian smearing, from which the energies are extrapolated to none. r²SCAN+rVV10 (cutoff 570 eV) chose the structures. PBEsol (510 eV) and rev-vdW-DF2 (510 eV) relaxed those again wherever they give a value, with no wider search. All are on r²SCAN+rVV10's lattice. HSE06+D3(BJ) (510 eV) gives single points on r²SCAN+rVV10's structures. In the DFT code each final energy had a search for lower electronic states with collinear spins, which doesn't try every magnetic order. There is no spin–orbit, zero-point or thermal term, and no vibrations were calculated. The free atom is in each method's lowest state, which needn't be the real atom's.", "search": "The learned potentials PET-MAD-S v1.6.0 and PET-OMat-S v1.0.0 (with D3) and a third one relaxed 490 random, grown and altered starts, and any that split or came within 4.3 Å of its periodic image was dropped. r²SCAN+rVV10 at 450 eV on a 1×1 k-mesh shifted off Γ began to relax 17 of their low structures, and went on with 6, of which 3 had the full settings. A potential also chose some of the relaxations' steps, but every structure here ends on DFT's own forces (at most 0.06 eV/Å, or 0.08 in the other relaxed methods).", "definitions": "A cluster is heaped if an atom sits on top of others, or stands over 1.2 Å above one and clearly further from the slab, so an upright one counts. Any other is called flat, and can be tilted, puckered or even three-dimensional. Either may be a saddle. One under which a bond of the slab has parted counts apart, as reacted. Reactions, alloying and defects weren't searched for. But for their difference, the energies are of the lower of flat and heaped, and a positive binding is a gain.", "known_errors": "This method missed our own marks against measurements. In r²SCAN+rVV10, dimers' binding on metals had a median error of 47% (0.09 eV; always guessing the measured median gives 34%), too strong in 6 of 14, with the right sign in 10 of 11 changes over 0.1 eV. Lone atoms' binding, nearly all on metals, had a median error of 26% (0.53 eV; always guessing the measured median gives 15%), too strong in 21 of 26, with the right sign in 48 of 62 changes over 0.1 eV. Whether the flat cluster of six is the lower gave the observed wetting in 50 of 59 pairs, and wrongly said 'wets' in 9 and 'does not wet' in 0, while guessing that metals alone are wetted gets 50. No nitride, silica or passivated face was among these. A search of twice the effort from another seed, on 25 random pairs of this sort, ended over 0.1 eV lower for 8 of 129 structures and as much higher for 1 (by at most 1.2 eV, or 11% of that one's binding against free atoms). It found 6 forms that the first hadn't, and missed 3. With a denser mesh (and a metal one layer thicker) or a wider sheet, the binding per atom of 12 clusters of four against free atoms moved by at most 0.09 eV (2%). Heaped less flat moved by at most 0.11 eV (10% of its mean size), but for one case whose new search missed the lowest heap, by 2.0 eV.", "doubts": ["Some of these results are doubtful; see the notes after them."], "energies_eV": {"heaped less flat, for the whole cluster (positive if flat is lower)": {"r²SCAN+rVV10": 0.81, "PBEsol": 0.67, "rev-vdW-DF2": 0.79, "HSE06+D3(BJ)": 0.77}, "binding per atom, against lone adatoms": {"r²SCAN+rVV10": 0.84, "PBEsol": 0.78, "rev-vdW-DF2": 0.63, "HSE06+D3(BJ)": 0.95}, "binding of the last atom, against a lone adatom": {"r²SCAN+rVV10": 0.94, "PBEsol": 0.79, "rev-vdW-DF2": 0.61}, "binding per atom, against free atoms": {"r²SCAN+rVV10": 3.25, "PBEsol": 3.32, "rev-vdW-DF2": 3.19, "HSE06+D3(BJ)": 3.24}, "binding against two clusters, of 2 and 2 atoms": {"r²SCAN+rVV10": 1.27, "PBEsol": 1.29, "rev-vdW-DF2": 1.08, "HSE06+D3(BJ)": 1.39}}, "agreement_on_the_sign": {"heaped less flat, for the whole cluster (positive if flat is lower)": "all 4 methods agree", "binding per atom, against lone adatoms": "all 4 methods agree"}, "structures_in_r²SCAN+rVV10": {"surface_cell_ang": [[12.9, 0.0], [0.0, 10.39]], "flat": {"shape": "planar", "raised_atoms": 0, "distances_between_neighbours_ang": [2.86, 2.94, 3.01, 3.04], "each_atom's_nearest_in_the_slab_ang": ["O 2.20, O 2.21", "O 2.27", "O 2.25", "Zn 2.65, Zn 2.90"], "heights_over_the_clean_slab's_highest_atom_but_H_ang": [1.68, 2.24, 2.01, 2.45], "largest_move_of_a_slab_atom_but_H_ang": 0.7, "bader_charge_e": 1.17, "atoms'_Hirshfeld_moments_muB": [0.0, 0.0, 0.0, 0.0], "moment_of_the_cell_muB": 0.0, "highest_filled_and_lowest_empty_level_on_the_mesh_from_the_vacuum_eV": [-4.69, -4.31], "binding_within_the_cluster_lifted_off_and_frozen_eV": 7.33, "binding_of_that_frozen_cluster_to_the_slab_eV": 5.66, "distance_to_its_periodic_image_ang": 5.0, "atoms_from_its_middle_ang": ["Sn -0.09 3.31 -0.42", "Sn -1.23 -2.24 0.14", "Sn 1.73 -1.57 -0.08", "Sn -0.41 0.49 0.36"], "nearest_slab_atoms_ang": ["O -1.49 2.95 -2.07", "O 1.40 2.86 -1.99", "O 1.57 -2.28 -2.22", "O -1.58 -2.34 -2.09", "Zn -1.60 0.89 -1.97", "Zn 0.00 3.43 -3.26", "Zn 1.48 0.81 -1.82", "Zn -1.60 -4.23 -2.35", "Zn 3.25 -1.61 -3.01"]}, "heaped": {"shape": "three-dimensional", "raised_atoms": 1, "distances_between_neighbours_ang": [2.8, 2.81, 2.95, 2.95, 3.32], "each_atom's_nearest_in_the_slab_ang": ["O 2.18", "O 2.17", "O 4.18", "Zn 2.87, Zn 2.87"], "heights_over_the_clean_slab's_highest_atom_but_H_ang": [1.94, 1.94, 3.82, 2.51], "largest_move_of_a_slab_atom_but_H_ang": 0.48, "bader_charge_e": 0.71, "atoms'_Hirshfeld_moments_muB": [0.0, 0.0, 0.0, 0.0], "moment_of_the_cell_muB": 0.0, "highest_filled_and_lowest_empty_level_on_the_mesh_from_the_vacuum_eV": [-5.03, -4.13], "binding_within_the_cluster_lifted_off_and_frozen_eV": 8.32, "binding_of_that_frozen_cluster_to_the_slab_eV": 3.86, "distance_to_its_periodic_image_ang": 6.9, "atoms_from_its_middle_ang": ["Sn 1.66 -0.28 -0.61", "Sn -1.66 -0.28 -0.61", "Sn 0.00 -1.54 1.26", "Sn 0.00 2.09 -0.04"], "nearest_slab_atoms_ang": ["O -1.60 -1.19 -2.59", "O 1.60 -1.19 -2.58", "Zn -1.57 2.02 -2.45", "Zn 1.56 2.02 -2.45", "Zn 3.28 -0.55 -3.47", "Zn -3.29 -0.55 -3.47", "Zn 0.00 -0.51 -3.55"]}}, "states_in_HSE06+D3(BJ)": {"flat": {"moment_of_the_cell_muB": 0.0, "highest_filled_and_lowest_empty_level_on_the_mesh_from_the_vacuum_eV": [-4.78, -4.02]}, "heaped": {"moment_of_the_cell_muB": 0.0, "highest_filled_and_lowest_empty_level_on_the_mesh_from_the_vacuum_eV": [-5.12, -3.76]}, "clean slab": {"band_edges_from_the_vacuum_on_a_2x2_mesh_through_Gamma_eV": [-6.7, -4.17]}, "D3's_part_of_heaped_less_flat_which_can_jump_with_coordination_eV": 0.16}, "lone_adatom": {"binding_against_the_free_atom_eV": {"r²SCAN+rVV10": 2.41, "PBEsol": 2.54, "rev-vdW-DF2": 2.56, "HSE06+D3(BJ)": 2.29}, "in_r²SCAN+rVV10": {"each_atom's_nearest_in_the_slab_ang": ["O 2.19, O 2.25"], "heights_over_the_clean_slab's_highest_atom_but_H_ang": [1.69], "largest_move_of_a_slab_atom_but_H_ang": 0.52, "bader_charge_e": 0.73, "atoms'_Hirshfeld_moments_muB": [0.0], "moment_of_the_cell_muB": 0.0, "highest_filled_and_lowest_empty_level_on_the_mesh_from_the_vacuum_eV": [-4.44, -4.01]}}, "free_atom's_unpaired_electrons": {"r²SCAN+rVV10": 2.0, "PBEsol": 2.0, "rev-vdW-DF2": 2.0, "HSE06+D3(BJ)": 2.0}, "clean_slab_in_r²SCAN+rVV10": {"band_edges_from_the_vacuum_on_a_2x2_mesh_through_Gamma_eV": [-5.91, -4.65]}, "other_runs": "Those of the lone adatom, the clean slab and the other references are in this pair's record of two atoms, and each smaller cluster's in its own.", "notes_on_the_results": {"doubts": ["With 1 Sn a reacted structure lies lower in r²SCAN+rVV10, so the intact ones that the energies use are only metastable.", "The program questioned the state or energy of the free atom in PBEsol (fractionally_occupied_shell) and the free atom in rev-vdW-DF2 (fractionally_occupied_shell)."]}, "run_times": ["relaxations with a learned potential, and not DFT, 5 runs (132 atoms): 1 to 22 s each on one shared H100.", "search for a cluster's structures on the learned potential PET-MAD-S v1.6.0 (132 atoms): 522 s on 8 vCPUs (Intel Xeon).", "search for a cluster's structures on the learned potential PET-OMat-S v1.0.0 (132 atoms): 686 s on 8 vCPUs (AMD EPYC).", "r²SCAN+rVV10 points of a first look at a cluster, in the DFT code, 6 runs (132 atoms): 115 to 483 s each on 8 vCPUs (AMD EPYC, Intel Xeon).", "r²SCAN+rVV10 points of a first look at a cluster (first steps chosen on PET-MAD-S v1.6.0, corrected to them), in the DFT code, 4 runs (132 atoms): 324 to 453 s each on 8 vCPUs (AMD EPYC, Intel Xeon).", "r²SCAN+rVV10 points of a first look at a cluster (first steps chosen on PET-OMat-S v1.0.0, corrected to them), in the DFT code, 7 runs (132 atoms): 125 to 1,205 s each on 8 vCPUs (AMD EPYC, Intel Xeon).", "r²SCAN+rVV10 points that relax a cluster (first steps chosen on PET-OMat-S v1.0.0, corrected to them), in the DFT code, 3 runs (132 atoms): 101 to 143 s each on 8 vCPUs (AMD EPYC).", "r²SCAN+rVV10 points that relax a cluster (first steps chosen on PET-MAD-S v1.6.0, corrected to them), in the DFT code (132 atoms): 125 s on 8 vCPUs (Intel Xeon).", "r²SCAN+rVV10 points that relax a cluster, in the DFT code, 2 runs (132 atoms): 40 to 130 s each on 8 vCPUs (AMD EPYC, Intel Xeon).", "r²SCAN+rVV10 points that relax a cluster, with the search for lower states (first steps chosen on PET-OMat-S v1.0.0, corrected to them), in the DFT code, 2 runs (132 atoms): 537 to 745 s each on 16 vCPUs (AMD EPYC, Intel Xeon).", "r²SCAN+rVV10 points that relax a cluster, with the search for lower states (first steps chosen on PET-MAD-S v1.6.0, corrected to them), in the DFT code (132 atoms): 306 s on 16 vCPUs (AMD EPYC).", "PBEsol points that relax a cluster, with the search for lower states (first steps chosen on PET-OMat-S v1.0.0, corrected to them), in the DFT code (132 atoms): 251 s on 16 vCPUs (AMD EPYC).", "rev-vdW-DF2 points that relax a cluster, with the search for lower states (first steps chosen on PET-OMat-S v1.0.0, corrected to them), in the DFT code (132 atoms): 340 s on 16 vCPUs (AMD EPYC).", "HSE06+D3(BJ) single point of a cluster on its slab, with the search for lower states, in the DFT code, 2 runs (132 atoms): 1,821 to 2,466 s each on 32 vCPUs (AMD EPYC, AMD EPYC 9755).", "r²SCAN+rVV10 single points of a cluster lifted off its slab, with the search for lower states, in the DFT code, 2 runs (4 atoms): 112 to 227 s each on 8 vCPUs (AMD EPYC, Intel Xeon).", "PBEsol points that relax a cluster, with the search for lower states (first steps chosen on PET-MAD-S v1.6.0, corrected to them), in the DFT code (132 atoms): 289 s on 16 vCPUs (AMD EPYC).", "rev-vdW-DF2 points that relax a cluster, with the search for lower states (first steps chosen on PET-MAD-S v1.6.0, corrected to them), in the DFT code (132 atoms): 229 s on 16 vCPUs (AMD EPYC)."]}